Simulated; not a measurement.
{"formula": "CsGd(NH2)4", "space_group": "Cc", "property": "band gap", "method": {"name": "HSE06, without phonons or spin–orbit coupling", "program": "dft", "known_error": "In our tests on 150 semiconductors to which it gave 1 to 4 eV, HSE06 missed the measured gap by 0.3 eV on average, and was up to about 1 eV too narrow in ionic ones."}, "notes": ["HSE06's band edges were sought on its k-mesh, at points where the ground state's bands lie at or near their edges, and where its own levels pointed to a narrower gap. So a place that symmetry doesn't fix is usually taken from those bands, and is only rough.", "HSE06 with spin–orbit coupling isn't set up here for magnets.", "Coordinates of k are in the reciprocal axes of the conventional cell.", "The remaining notes are on the crystal's structure and ground state.", "r²SCAN can choose the wrong magnetic order, or give one to a crystal that really has none."], "values": {"band_gap_eV": 3.97, "gap_type": "indirect", "valence_top_at": "near k = (0.2, 0, 0.2)", "conduction_bottom_at": "Γ", "least_direct_gap_eV": 4.04, "least_direct_gap_at": "Γ", "band_gap_with_spin_orbit_eV": null}, "structure": {"cell": {"a": 7.285, "b": 18.027, "c": 5.877, "beta": 112.59}, "sites": [["Cs", "4a", 0, 0.1918, 0], ["Gd", "4a", -0.0117, 0.4342, 1.0014], ["N", "4a", 0.2115, 0.3469, 0.9339], ["N", "4a", 0.1839, 0.4585, 0.4331], ["N", "4a", 0.29, 0.0408, 0.071], ["N", "4a", 0.2915, 0.1586, 0.5885], ["H", "4a", 0.1809, 0.3135, 0.784], ["H", "4a", 0.1531, 0.0173, 1.0233], ["H", "4a", 0.1438, 0.1594, 0.5559], ["H", "4a", 0.1854, 0.4246, 0.573], ["H", "4a", 0.2813, 0.0726, 0.9234], ["H", "4a", 0.3378, 0.374, 0.9455], ["H", "4a", 0.3257, 0.4776, 0.4851], ["H", "4a", 0.3566, 0.181, 0.7608]], "relaxed_in": "r²SCAN", "starting_structure": "a guess, made by putting other elements into another crystal's structure, and relaxing or resizing it with learned potentials"}, "ground_state": {"method": "r²SCAN", "program": "dft", "energy_above_hull_meV_per_atom": 0, "band_gap_eV": 3.08, "magnetic_order": "antiferromagnetic"}, "run_times": {"this_property": ["HSE06 single point with band energies (28 atoms, 15 k-points, bands at 6 k-points, spin-polarised): 28 s on 16 vCPUs (AMD EPYC)."]}}